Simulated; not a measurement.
{"material": "Fd-3m C(111) on P6₃/mmc WSe₂(0001)", "family": "junctions of semiconductors and insulators", "design": {"substrate": "WSe2", "film": "C", "fit": 1}, "method": "One abrupt interface between two stoichiometric slabs in vacuum, at 0 K, with the film strained to the substrate. Indices are on the axes of each space group's standard setting. Each crystal was relaxed beforehand in r²SCAN+rVV10 in VASP. The learned potential PET-MAD ranked its faces and endings, and with D3 chose the arrangement, and but for magnetic metals and some other magnets set the film's thinning and inner displacements and each slab's far face, which DFT holds as they are. r²SCAN+rVV10 in our DFT code (PAW, 480 eV, dipole correction) relaxed up to 6 Å on each side of the interface, and the same atoms of each slab alone, for up to three pairs of endings. The values are those of the pair with the highest work of separation less the cost of its two cuts, which is the potential's less what the bare slabs gain in DFT. A bare slab of diamond, Si, Ge or SiC is then run again, as a single point, from parallel spins on its atoms that lack a fourth neighbour. If that lowers it by over 0.02 J/m², the joined cell is run from the same start. A cell that spin lowers by over 0.005 J/m², and leaves with a force of over 0.3 eV/Å, is relaxed again with it, and each cell's lowest state counts. That is done for the first pair of endings, and for any other that trails it by less than the first's bare slabs gain plus 0.15 J/m², and their ranking then counts each joined cell's gain too. Band edges are those of the unstrained bulk crystals in HSE06, plus any spin–orbit shift, lined up by the atoms' potentials in each slab's middle, and followed to the interface along any field there. The spin–orbit shifts of WSe₂ are from r²SCAN in VASP.", "check_against_measurements": {"summary": "The valence offsets were compared with published measurements on 103 pairs, whatever face was measured, and the conduction offsets on 40, many of them derived from measured gaps. They were 0.91 and 0.93 eV off (root mean square). Half of the valence offsets were within 0.38 eV, but 19 missed by over 1 eV, and the worst by 3.9 eV. Sorted afterwards, those with a face that is said to be made neutral by a partly filled plane, or with a warning of a field, did no better than predicting no change, and those with a gap of over 6 eV were about 1.2 eV off. The work and the dipole are unchecked. About a fifth of the library was added after this comparison: most of its magnets, ordered alloys and semimetals, every crystal of over 24 atoms, and those with Pr, Nd or a noble gas.", "properties": {"valence offset": {"bar": "missed, with a mean error in a change of 0.92 eV, against a bar of 0.35 and 1.76 for predicting no change", "least_change_taken_as_resolved": "0.95 eV"}, "conduction offset": {"bar": "missed, with a mean error in a change of 0.70 eV, against a bar of 0.35 and 1.42 for predicting no change", "least_change_taken_as_resolved": "0.95 eV"}}}, "known_limit": "Our DFT code often warns that a k-mesh, which is shifted off Γ, lacks the crystal's symmetry. For 107 bulk crystals with that warning, the HSE06 gaps were within 0.1 eV of VASP's. Its effect on the slabs is untested.", "warnings": ["Nothing tests how far the two crystals would react in time, or whether this interface could be grown. Other faces, endings or oxygen contents can give very different values."], "caution": "Some of these results are doubtful; see the notes after them.", "substrate": {"formula": "WSe2", "space_group": "P6_3/mmc", "lattice_lengths_A": [3.299, 3.299, 13.083], "face": "(0001)", "cells_in_the_ending": 1, "outer_planes_before_relaxing": "Se, W at 1.7 Å", "on_the_relaxed_bare_face": "each element's outermost atom lies at a depth of 0.0 Å for Se and 1.7 Å for W", "hse06_gap_eV": 1.4, "r2scan_rvv10_gap_without_spin_orbit_coupling_eV": 1.12, "spin_orbit_coupling_included": true, "bare_ionisation_energy_eV": 5.12, "bare_electron_affinity_eV": 3.72}, "film": {"formula": "C", "space_group": "Fd-3m", "lattice_lengths_A": [3.559, 3.559, 3.559], "face": "(111)", "cells_in_the_ending": 1, "outer_planes_before_relaxing": "C, C at 0.5 Å, C at 2.1 Å, C at 2.6 Å", "note": "The lattice lengths are the unstrained crystal's, and the bare levels the strained film's.", "hse06_gap_eV": 5.3, "r2scan_rvv10_gap_without_spin_orbit_coupling_eV": 4.34, "spin_orbit_coupling_included": false, "bare_ionisation_energy_eV": null, "bare_electron_affinity_eV": null}, "fit": "7 cells of C(111) on 4 of WSe₂(0001), with [3-1-2] along [11-20], in 37.7 Å² and 153 atoms; the film is strained by −0.9% and −0.9% in the plane and +0.2% along its normal", "values": {"valence_offset_eV": null, "conduction_offset_eV": null, "work_of_separation_J_per_m2": null, "shortest_distance_across_A": 3.09, "interface_dipole_eV": null, "alignment": null}, "standard_errors": {}, "definitions": {"valence_offset_eV": "The film's valence edge less the substrate's.", "conduction_offset_eV": "The film's conduction edge less the substrate's.", "work_of_separation_J_per_m2": "The energy to part the interface into two relaxed slabs, with the film still strained.", "shortest_distance_across_A": "The shortest distance between an atom of the substrate and one of the film.", "interface_dipole_eV": "How far joining raises the film's levels against the substrate's, from where a common vacuum level puts them."}, "search": ["WSe₂ ends, before relaxing and in one cell of its face, in Se, W at 1.7 Å", "C ends, before relaxing and in one cell of its face, in C, C at 0.5 Å, C at 2.1 Å, C at 2.6 Å", "the far face of C, away from the interface, is capped with hydrogen, which the count of atoms includes"], "other_endings": [], "bonding": "shortest distance across 3.09 Å (C–Se, the film's atom first); contacts within 1.17 times their covalent radii and 0.7 Å of both atoms' shortest: none", "structure": {"cell_A": [[6.599, 0.0, 0.0], [-3.299, 5.715, 0.0], [0.0, 0.0, 53.76]], "symbols": "Se W Se Se W Se Se W Se Se W Se Se W Se Se W Se Se W Se Se W Se Se W Se Se W Se Se W Se Se W Se Se W Se Se W Se Se W Se Se W Se C C C C C C C C C C C C C C H C C C C C C C C C C C C C C H C C C C C C C C C C C C C C H C C C C C C C C C C C C C C H C C C C C C C C C C C C C C H C C C C C C C C C C C C C C H C C C C C C C C C C C C C C H", "substrate_atoms": 48, "positions_from_the_learned_potential_A": [[1.66, 0.95, 6.84], [0.0, 1.9, 8.51], [1.65, 0.95, 10.17], [-0.0, 1.9, 13.48], [1.65, 0.95, 15.15], [-0.0, 1.9, 16.82], [1.65, 0.95, 20.03], [-0.0, 1.9, 21.69], [1.65, 0.95, 23.36], [-0.01, 1.9, 26.66], [1.64, 0.95, 28.32], [-0.01, 1.9, 29.98], [0.01, 3.8, 6.84], [-1.65, 4.76, 8.51], [0.0, 3.8, 10.17], [-1.65, 4.76, 13.48], [-0.0, 3.81, 15.15], [-1.65, 4.76, 16.82], [-0.0, 3.81, 20.03], [-1.65, 4.76, 21.69], [-0.0, 3.81, 23.36], [-1.66, 4.76, 26.66], [-0.01, 3.8, 28.32], [-1.66, 4.76, 29.98], [4.96, 0.95, 6.84], [3.3, 1.9, 8.51], [4.95, 0.95, 10.17], [3.3, 1.9, 13.48], [4.95, 0.95, 15.15], [3.3, 1.9, 16.82], [4.95, 0.95, 20.03], [3.3, 1.9, 21.69], [4.95, 0.95, 23.36], [3.29, 1.9, 26.66], [4.94, 0.95, 28.32], [3.3, 1.9, 29.98], [3.31, 3.8, 6.84], [1.65, 4.76, 8.51], [3.3, 3.8, 10.17], [1.65, 4.76, 13.48], [3.3, 3.81, 15.15], [1.65, 4.76, 16.82], [3.3, 3.81, 20.03], [1.65, 4.76, 21.69], [3.3, 3.81, 23.36], [1.64, 4.76, 26.66], [3.29, 3.81, 28.32], [1.64, 4.75, 29.98], [3.27, 3.8, 45.82], [-1.91, 3.53, 45.33], [-1.91, 3.53, 43.79], [-2.38, 4.89, 43.27], [-2.39, 4.89, 41.74], [3.27, 3.8, 41.22], [3.27, 3.8, 39.68], [-1.91, 3.53, 39.16], [-1.91, 3.53, 37.62], [-2.39, 4.89, 37.1], [-2.39, 4.89, 35.51], [3.27, 3.8, 35.1], [3.28, 3.8, 33.17], [-1.91, 3.52, 32.94], [3.27, 3.8, 46.92], [0.92, 2.98, 45.82], [2.33, 2.71, 45.33], [2.33, 2.71, 43.79], [1.86, 4.07, 43.27], [1.86, 4.07, 41.74], [0.91, 2.98, 41.22], [0.91, 2.98, 39.68], [2.33, 2.71, 39.16], [2.33, 2.71, 37.62], [1.86, 4.07, 37.1], [1.86, 4.07, 35.51], [0.91, 2.98, 35.1], [0.92, 2.98, 33.18], [2.33, 2.71, 32.94], [0.91, 2.98, 46.92], [2.8, 1.35, 45.82], [4.21, 1.08, 45.33], [4.21, 1.08, 43.79], [3.74, 2.44, 43.27], [3.74, 2.44, 41.74], [2.8, 1.35, 41.22], [2.8, 1.35, 39.68], [4.21, 1.08, 39.16], [4.21, 1.08, 37.62], [3.74, 2.44, 37.1], [3.74, 2.44, 35.51], [2.8, 1.35, 35.09], [2.8, 1.35, 33.19], [4.22, 1.07, 32.95], [2.8, 1.35, 46.92], [5.16, 2.17, 45.82], [-0.03, 1.89, 45.33], [-0.03, 1.89, 43.79], [-0.5, 3.25, 43.27], [-0.5, 3.25, 41.74], [5.16, 2.17, 41.22], [5.16, 2.17, 39.68], [-0.03, 1.89, 39.16], [-0.03, 1.89, 37.62], [-0.5, 3.25, 37.1], [-0.5, 3.25, 35.51], [5.16, 2.17, 35.1], [5.16, 2.16, 33.18], [-0.02, 1.89, 32.96], [5.15, 2.17, 46.92], [0.44, 0.53, 45.82], [1.86, 0.26, 45.33], [1.86, 0.26, 43.79], [1.39, 1.62, 43.27], [1.39, 1.62, 41.74], [0.44, 0.53, 41.22], [0.44, 0.53, 39.68], [1.86, 0.26, 39.16], [1.86, 0.26, 37.62], [1.39, 1.62, 37.1], [1.39, 1.62, 35.51], [0.44, 0.54, 35.1], [0.45, 0.53, 33.18], [1.86, 0.26, 32.95], [0.44, 0.53, 46.92], [-0.97, 4.62, 45.82], [0.44, 4.34, 45.33], [0.44, 4.34, 43.79], [-0.03, 5.7, 43.27], [-0.03, 5.7, 41.74], [-0.97, 4.62, 41.22], [-0.97, 4.62, 39.68], [0.44, 4.34, 39.16], [0.44, 4.34, 37.62], [-0.03, 5.7, 37.1], [-0.03, 5.7, 35.51], [-0.97, 4.62, 35.1], [-0.96, 4.61, 33.19], [0.45, 4.34, 32.95], [-0.97, 4.62, 46.92], [1.39, 5.43, 45.82], [2.8, 5.16, 45.33], [2.8, 5.16, 43.79], [5.63, 0.81, 43.27], [5.63, 0.81, 41.74], [1.39, 5.43, 41.22], [1.39, 5.43, 39.68], [2.8, 5.16, 39.16], [2.8, 5.16, 37.62], [5.63, 0.81, 37.1], [5.63, 0.8, 35.51], [1.39, 5.43, 35.1], [1.39, 5.43, 33.19], [2.81, 5.16, 32.94], [1.38, 5.43, 46.92]], "relaxed_positions_A": [[1.66, 0.95, 6.84], [0.0, 1.9, 8.51], [1.65, 0.95, 10.17], [0.0, 1.9, 13.48], [1.65, 0.95, 15.15], [0.0, 1.9, 16.82], [1.65, 0.95, 20.03], [0.0, 1.9, 21.69], [1.65, 0.95, 23.36], [-0.0, 1.91, 26.58], [1.65, 0.95, 28.24], [0.0, 1.91, 29.9], [0.01, 3.8, 6.84], [-1.65, 4.76, 8.51], [0.0, 3.8, 10.17], [-1.65, 4.76, 13.48], [0.0, 3.81, 15.15], [-1.65, 4.76, 16.82], [0.0, 3.81, 20.03], [-1.65, 4.76, 21.69], [0.0, 3.81, 23.36], [-1.65, 4.76, 26.58], [-0.0, 3.81, 28.24], [-1.65, 4.76, 29.91], [4.96, 0.95, 6.84], [3.3, 1.9, 8.51], [4.95, 0.95, 10.17], [3.3, 1.9, 13.48], [4.95, 0.95, 15.15], [3.3, 1.9, 16.82], [4.95, 0.95, 20.03], [3.3, 1.9, 21.69], [4.95, 0.95, 23.36], [3.3, 1.91, 26.58], [4.95, 0.95, 28.24], [3.3, 1.91, 29.91], [3.31, 3.8, 6.84], [1.65, 4.76, 8.51], [3.3, 3.8, 10.17], [1.65, 4.76, 13.48], [3.3, 3.81, 15.15], [1.65, 4.76, 16.82], [3.3, 3.81, 20.03], [1.65, 4.76, 21.69], [3.3, 3.81, 23.36], [1.65, 4.76, 26.58], [3.3, 3.81, 28.24], [1.65, 4.76, 29.91], [3.28, 3.8, 45.76], [-1.9, 3.53, 45.28], [-1.91, 3.53, 43.73], [-2.38, 4.89, 43.22], [-2.38, 4.89, 41.68], [3.28, 3.8, 41.17], [3.28, 3.8, 39.62], [-1.91, 3.53, 39.11], [-1.91, 3.53, 37.56], [-2.38, 4.89, 37.05], [-2.38, 4.89, 35.5], [3.28, 3.8, 35.0], [3.28, 3.8, 33.35], [-1.91, 3.53, 33.0], [3.28, 3.8, 46.86], [0.92, 2.98, 45.76], [2.34, 2.71, 45.28], [2.34, 2.71, 43.73], [1.86, 4.07, 43.22], [1.86, 4.07, 41.68], [0.92, 2.98, 41.17], [0.92, 2.98, 39.62], [2.34, 2.71, 39.11], [2.34, 2.71, 37.56], [1.86, 4.07, 37.05], [1.86, 4.07, 35.5], [0.92, 2.98, 35.0], [0.92, 2.99, 33.36], [2.34, 2.71, 32.99], [0.92, 2.98, 46.86], [2.81, 1.35, 45.76], [4.22, 1.08, 45.28], [4.22, 1.08, 43.73], [3.75, 2.44, 43.22], [3.75, 2.44, 41.68], [2.81, 1.35, 41.17], [2.81, 1.35, 39.62], [4.22, 1.08, 39.11], [4.22, 1.08, 37.56], [3.75, 2.44, 37.05], [3.75, 2.44, 35.5], [2.81, 1.35, 35.0], [2.81, 1.35, 33.36], [4.22, 1.08, 32.99], [2.81, 1.35, 46.86], [5.17, 2.17, 45.76], [-0.02, 1.9, 45.28], [-0.02, 1.9, 43.73], [-0.49, 3.26, 43.22], [-0.49, 3.26, 41.68], [5.16, 2.17, 41.17], [5.16, 2.17, 39.62], [-0.02, 1.9, 39.11], [-0.02, 1.9, 37.56], [-0.49, 3.26, 37.05], [-0.49, 3.26, 35.5], [5.16, 2.17, 35.0], [5.16, 2.17, 33.36], [-0.02, 1.9, 33.0], [5.16, 2.17, 46.86], [0.45, 0.54, 45.76], [1.87, 0.26, 45.28], [1.87, 0.26, 43.73], [1.39, 1.62, 43.22], [1.39, 1.62, 41.68], [0.45, 0.54, 41.17], [0.45, 0.54, 39.62], [1.86, 0.26, 39.11], [1.86, 0.26, 37.56], [1.39, 1.62, 37.05], [1.39, 1.62, 35.5], [0.45, 0.54, 35.0], [0.45, 0.54, 33.36], [1.87, 0.26, 33.0], [0.45, 0.54, 46.86], [-0.96, 4.62, 45.76], [0.45, 4.35, 45.28], [0.45, 4.35, 43.73], [-0.02, 5.71, 43.22], [-0.02, 5.71, 41.68], [-0.96, 4.62, 41.17], [-0.96, 4.62, 39.62], [0.45, 4.35, 39.11], [0.45, 4.35, 37.56], [-0.02, 5.71, 37.05], [-0.02, 5.71, 35.5], [-0.96, 4.62, 35.0], [-0.96, 4.62, 33.36], [0.45, 4.35, 33.0], [-0.96, 4.62, 46.86], [1.39, 5.43, 45.76], [2.81, 5.16, 45.28], [2.81, 5.16, 43.73], [5.64, 0.81, 43.22], [5.64, 0.81, 41.68], [1.39, 5.43, 41.17], [1.39, 5.43, 39.62], [2.81, 5.16, 39.11], [2.81, 5.16, 37.56], [5.64, 0.81, 37.05], [5.63, 0.81, 35.5], [1.39, 5.43, 35.0], [1.39, 5.44, 33.36], [2.81, 5.16, 33.0], [1.39, 5.43, 46.86]], "largest_force_eV_per_A": 0.161}, "spins_of_the_dangling_bonds": ["from a start with parallel spins, and in our DFT code's spheres, the 7 atoms with dangling bonds on C's joining face keep 0.36 µB when it's bare, and 0.35 µB in the joined cell", "spin on the dangling bonds of its joining face lowers C's bare slab by 1.27 J/m², once it's relaxed again", "starting the dangling bonds with spin lowers the joined cell by 0.71 J/m², once it's relaxed again"], "notes_on_the_results": {"warnings": ["Alone, the slab of C has states deep in its gap, as a face that isn't fully reconstructed does. Its bare levels, the dipole and the work may therefore be far from a real surface's, and so may the line-up where the crystals hardly bond.", "The dangling bonds' spins were started only in the collinear ways that the method names, on structures that were found without them. r²SCAN often favours magnetism too much, and the real face may have none."], "why_null": "Values of bare_ionisation_energy_eV, bare_electron_affinity_eV, valence_offset_eV, conduction_offset_eV, work_of_separation_J_per_m2, interface_dipole_eV and alignment that aren't known to be sound are left out."}, "run_times": ["structure search with the learned potential PET-MAD and D3 (153 atoms): 374 s on 16 vCPUs (Intel Xeon).", "r²SCAN+rVV10 potentials and edges of a bulk crystal in our DFT code, 2 runs (2 to 6 atoms): 6 to 7 s each on 16 vCPUs (AMD EPYC).", "HSE06 band edges of a bulk crystal in our DFT code, 2 runs (2 to 6 atoms): 4 to 15 s each on 16 vCPUs (AMD EPYC).", "r²SCAN+rVV10 relaxation of a slab in our DFT code, 5 runs (48 to 153 atoms): 45 to 1,844 s each on 16 vCPUs (AMD EPYC, Intel Xeon).", "r²SCAN+rVV10 single point of a slab in our DFT code, 3 runs (48 to 153 atoms): 27 to 170 s each on 16 vCPUs (AMD EPYC).", "r²SCAN+rVV10 single point of a slab, from further starts of its spins, in our DFT code, 4 runs (105 to 153 atoms): 100 to 297 s each on 16 vCPUs (AMD EPYC, Intel Xeon).", "r²SCAN+rVV10 relaxation of a slab, from further starts of its spins, in our DFT code, 4 runs (105 to 153 atoms): 924 to 3,711 s each on 16 vCPUs (AMD EPYC, Intel Xeon).", "HSE06 band edges of WSe₂, at listed points and over the zone, in our DFT code (6 atoms): 14 s on 16 vCPUs (AMD EPYC).", "HSE06 band edges of C, at listed points and over the zone, in our DFT code (2 atoms): 6 s on 16 vCPUs (AMD EPYC)."]}